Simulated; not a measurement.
{"formula": "NaNbF6", "space_group": "R-3", "property": "orbital make-up of the electronic states", "method": {"name": "r²SCAN, with Löwdin's projections of the states", "program": "our DFT code", "known_error": "In our tests on 61 crystals, our DFT code and VASP agreed within 0.05 eV on a centre and 1 point on a share nine times in ten, but another choice of orbitals often changes a share by 10 to 60% of itself, and typically moves a centre by 0.1 eV, or by 0.3 for an early metal's d and 0.7 for a metal's p."}, "notes": ["Our DFT code projects the states on free atoms' orbitals, made orthogonal by Löwdin's method, and our own script averages over energy, so counts and shares are approximate.", "A shell's centre is the mean energy of the middle 80% of its filled states, over all its element's atoms, and its marks are the means around their 10% and 90% points. Its count includes its share of the bonds, so a formally empty shell has one too.", "What a shell has below the lowest energy that is counted, as in the 2s bands of N, O and F, is left out, so its count can be short.", "Energies are from the valence-band top, and states are counted down to −12 eV. A shell may have gaps between its marks, so its centre is a mean and needn't be a level. Weight in a distant band can pull a mark far out, and the centre too.", "The shares of the highest filled and the lowest empty state are means over any states that are degenerate with them. Those within 0.3 eV can differ, since a flatter band nearby can outweigh that state.", "The rest of the states lies in shells that aren't named, such as most elements' outer s, or in no orbital, as between the atoms. Most metals' empty p shells aren't projected on, so their neighbours' counts and shares take in part of that weight.", "The remaining notes are on the crystal's structure and ground state.", "The gap of a halide in r²SCAN is typically 25 to 35% too narrow, by our tests."], "structure": {"cell": {"a": 5.749, "c": 14.553}, "sites": [["Na", "3a", 0, 0, 0], ["Nb", "3b", 0, 0, 0.5], ["F", "18f", 0.0296, 0.4525, 0.2422]], "relaxed_in": "r²SCAN", "starting_structure": "a guess, made by putting other elements into another crystal's structure, and relaxing or resizing it with learned potentials"}, "values": {"filled_shells": {"Nb 4d": {"electrons_per_atom": 2.2, "centre_eV": -2.63, "lower_mark_eV": -3.4, "upper_mark_eV": -2.2}, "F 2p": {"electrons_per_atom": 5.5, "centre_eV": -1.12, "lower_mark_eV": -2.8, "upper_mark_eV": -0.1}}, "shares_within_0.3_eV_of_the_valence_band_top_percent": {"F 2p": 100}, "shares_within_0.3_eV_of_the_conduction_band_bottom_percent": {"Nb 4d": 70, "F 2p": 24, "the rest": 6}, "shares_of_the_highest_filled_state_percent": {"F 2p": 100}, "shares_of_the_lowest_empty_state_percent": {"Nb 4d": 68, "F 2p": 24, "the rest": 8}}, "ground_state": {"method": "r²SCAN", "program": "our DFT code", "energy_above_hull_meV_per_atom": 0, "magnetic_order": "none"}, "run_times": {"this_property": ["Our DFT code, r²SCAN single point with density of states (8 atoms, 6×6×6 k-mesh, 12×12×12 k-mesh for the density of states): 7 s on 16 vCPUs (Intel Xeon)."]}}